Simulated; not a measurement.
{"material": "P-3m1 SrZn₂P₂(0001) on F-43m AlAs(111)A", "family": "junctions of semiconductors and insulators", "design": {"substrate": "AlAs", "film": "SrZn2P2", "fit": 1}, "method": "One abrupt interface between two stoichiometric slabs in vacuum, at 0 K, with the film strained to the substrate. Indices are on the axes of each space group's standard setting. Each crystal was relaxed beforehand in r²SCAN+rVV10 in VASP. The learned potential PET-MAD ranked its faces and endings, and with D3 chose the arrangement, and but for magnetic metals and some other magnets set the film's thinning and inner displacements and each slab's far face, which DFT holds as they are. r²SCAN+rVV10 in our DFT code (PAW, 480 eV, dipole correction) relaxed up to 6 Å on each side of the interface, and the same atoms of each slab alone, for up to three pairs of endings. The values are those of the pair with the highest work of separation less the cost of its two cuts, which is the potential's less what the bare slabs gain in DFT. Band edges are those of the unstrained bulk crystals in HSE06, plus any spin–orbit shift from r²SCAN in VASP, lined up by the atoms' potentials in each slab's middle, and followed to the interface along any field there.", "check_against_measurements": {"summary": "The valence offsets were compared with published measurements on 103 pairs, whatever face was measured, and the conduction offsets on 40, many of them derived from measured gaps. They were 0.91 and 0.93 eV off (root mean square). Half of the valence offsets were within 0.38 eV, but 19 missed by over 1 eV, and the worst by 3.9 eV. Sorted afterwards, those with a face that is said to be made neutral by a partly filled plane, or with a warning of a field, did no better than predicting no change, and those with a gap of over 6 eV were about 1.2 eV off. The work and the dipole are unchecked. About a fifth of the library was added after this comparison: most of its magnets, ordered alloys and semimetals, every crystal of over 24 atoms, and those with Pr, Nd or a noble gas.", "properties": {"valence offset": {"bar": "missed, with a mean error in a change of 0.92 eV, against a bar of 0.35 and 1.76 for predicting no change", "least_change_taken_as_resolved": "0.95 eV"}, "conduction offset": {"bar": "missed, with a mean error in a change of 0.70 eV, against a bar of 0.35 and 1.42 for predicting no change", "least_change_taken_as_resolved": "0.95 eV"}}}, "known_limit": "Our DFT code often warns that a k-mesh, which is shifted off Γ, lacks the crystal's symmetry. For 107 bulk crystals with that warning, the HSE06 gaps were within 0.1 eV of VASP's. Its effect on the slabs is untested.", "warnings": ["Nothing tests how far the two crystals would react in time, or whether this interface could be grown. Other faces, endings or oxygen contents can give very different values."], "caution": "Some of these results are doubtful; see the notes after them.", "substrate": {"formula": "AlAs", "space_group": "F-43m", "lattice_lengths_A": [5.667, 5.667, 5.667], "face": "(111)A", "cells_in_the_ending": 4, "outer_planes_before_relaxing": "Al₃, As₄ at 0.8 Å", "on_the_relaxed_bare_face": "each element's outermost atom lies at a depth of 0.0 Å for Al and 0.0 Å for As", "hse06_gap_eV": 1.98, "r2scan_rvv10_gap_without_spin_orbit_coupling_eV": 1.76, "spin_orbit_coupling_included": true, "bare_ionisation_energy_eV": 5.02, "bare_electron_affinity_eV": 3.04}, "film": {"formula": "SrZn2P2", "space_group": "P-3m1", "lattice_lengths_A": [4.068, 4.068, 7.079], "face": "(0001)", "cells_in_the_ending": 1, "outer_planes_before_relaxing": "Zn, P at 0.7 Å, Sr at 2.6 Å", "on_the_relaxed_bare_face": "each element's outermost atom lies at a depth of 0.0 Å for Zn, 0.4 Å for P and 2.4 Å for Sr", "note": "The lattice lengths are the unstrained crystal's, and the bare levels the strained film's.", "hse06_gap_eV": 1.45, "r2scan_rvv10_gap_without_spin_orbit_coupling_eV": 1.05, "spin_orbit_coupling_included": true, "bare_ionisation_energy_eV": 4.92, "bare_electron_affinity_eV": 3.47}, "fit": "4 cells of SrZn₂P₂(0001) on 4 of AlAs(111)A, with [2-1-10] along [10-1], in 55.6 Å² and 136 atoms; the film is strained by −1.5% and −1.5% in the plane and +0.9% along its normal", "values": {"valence_offset_eV": 0.16, "conduction_offset_eV": -0.37, "work_of_separation_J_per_m2": 1.23, "shortest_distance_across_A": 2.51, "interface_dipole_eV": 0.07, "alignment": "straddling (type I), with the lower conduction edge in SrZn₂P₂ and the higher valence edge in SrZn₂P₂"}, "standard_errors": {}, "definitions": {"valence_offset_eV": "The film's valence edge less the substrate's.", "conduction_offset_eV": "The film's conduction edge less the substrate's.", "work_of_separation_J_per_m2": "The energy to part the interface into two relaxed slabs, with the film still strained.", "shortest_distance_across_A": "The shortest distance between an atom of the substrate and one of the film.", "interface_dipole_eV": "How far joining raises the film's levels against the substrate's, from where a common vacuum level puts them."}, "search": ["the learned potential PET-MAD, with D3's dispersion, relaxed 32 placings of 2 pairs of endings, and has a work of separation of 1.38 J/m² for this one", "AlAs(111)A is made neutral by a partly filled outer plane, and ends, before relaxing and in 4 cells of its face, in Al₃, As₄ at 0.8 Å", "SrZn₂P₂ ends, before relaxing and in one cell of its face, in Zn, P at 0.7 Å, Sr at 2.6 Å"], "other_endings": ["in the same DFT with AlAs ending in As, Al₄ at 2.5 Å, which ranks 0.98 J/m² behind: valence offset +0.20 eV, conduction offset −0.34 eV, dipole −0.93 eV and work of separation 0.42 J/m², with a bare ionisation energy of 6.04 eV for AlAs and P–As nearest across (its joined cell's furthest atom, of As, moved 1.18 Å; less sure, for a field in a slab, next to no gap in the joined cell, states deep in a bare slab's gap and a rearranged bare slab)"], "bonding": "shortest distance across 2.51 Å (Zn–As, the film's atom first); contacts within 1.17 times their covalent radii and 0.7 Å of both atoms' shortest: Zn–As 7.2 per nm² at 2.51–2.64 Å, P–Al 5.4 per nm² at 2.52–2.53 Å", "structure": {"cell_A": [[8.015, 0.0, 0.0], [4.007, 6.941, 0.0], [0.0, 0.0, 64.0]], "symbols": "Al As As As As Al Al Al Al As As As As Al Al Al Al As As As As Al Al Al Al As As As As Al Al Al Al As As As As Al Al Al Al As As As As Al Al Al Al As As As As Al Al Al Zn P Sr P Zn Zn P Sr P Zn Zn P Sr P Zn Zn P Sr P Zn Zn P Sr P Zn Zn P Sr P Zn Zn P Sr P Zn Zn P Sr P Zn Zn P Sr P Zn Zn P Sr P Zn Zn P Sr P Zn Zn P Sr P Zn Zn P Sr P Zn Zn P Sr P Zn Zn P Sr P Zn Zn P Sr P Zn", "substrate_atoms": 56, "positions_from_the_learned_potential_A": [[8.01, 4.64, 7.23], [4.01, 2.32, 7.99], [6.1, 5.73, 8.23], [8.01, 2.43, 8.22], [9.92, 5.73, 8.23], [8.01, 0.01, 8.73], [2.15, 3.39, 9.11], [4.01, 0.18, 9.11], [5.86, 3.38, 9.11], [6.01, 3.47, 11.54], [4.01, 0.01, 11.54], [2.01, 3.47, 11.54], [0.0, 0.0, 11.31], [2.0, 1.16, 12.29], [4.01, 4.63, 12.29], [6.01, 1.16, 12.29], [8.01, 4.63, 12.29], [8.01, 4.63, 14.74], [6.01, 1.16, 14.74], [4.01, 4.63, 14.74], [2.0, 1.16, 14.74], [4.01, 2.31, 15.56], [6.01, 5.78, 15.56], [8.01, 2.31, 15.56], [10.02, 5.78, 15.56], [10.02, 5.78, 18.01], [8.01, 2.31, 18.01], [6.01, 5.78, 18.01], [4.01, 2.31, 18.01], [6.01, 3.47, 18.83], [4.01, 0.0, 18.83], [2.0, 3.47, 18.83], [8.01, 0.0, 18.83], [0.0, 0.0, 21.28], [2.0, 3.47, 21.28], [4.01, 0.0, 21.28], [6.01, 3.47, 21.28], [8.01, 4.63, 22.1], [6.01, 1.16, 22.1], [4.01, 4.63, 22.1], [2.0, 1.16, 22.1], [1.99, 1.16, 24.55], [4.01, 4.64, 24.55], [6.03, 1.16, 24.55], [8.01, 4.64, 24.57], [10.03, 5.8, 25.38], [8.02, 2.32, 25.39], [6.0, 5.8, 25.38], [4.01, 2.31, 25.29], [4.02, 2.24, 27.75], [5.86, 5.8, 27.8], [8.03, 2.02, 27.81], [10.19, 5.8, 27.8], [9.92, 3.45, 28.38], [8.02, 6.76, 28.38], [6.13, 3.45, 28.37], [6.02, 3.47, 56.77], [8.03, 2.32, 56.41], [6.02, 1.16, 54.32], [6.03, 3.47, 52.37], [8.03, 2.32, 51.7], [6.03, 3.47, 49.85], [8.03, 2.32, 49.17], [6.03, 1.16, 47.2], [6.03, 3.47, 45.23], [8.03, 2.32, 44.55], [6.03, 3.47, 42.71], [8.03, 2.32, 42.03], [6.03, 1.16, 40.06], [6.03, 3.47, 38.09], [8.03, 2.32, 37.41], [6.03, 3.47, 35.56], [8.03, 2.32, 34.88], [6.01, 1.17, 32.95], [6.04, 3.48, 30.87], [8.03, 2.17, 30.32], [2.02, 3.47, 56.77], [4.02, 2.32, 56.41], [2.02, 1.16, 54.32], [2.02, 3.47, 52.37], [4.02, 2.32, 51.7], [2.02, 3.47, 49.85], [4.02, 2.32, 49.17], [2.02, 1.16, 47.2], [2.02, 3.47, 45.23], [4.02, 2.32, 44.55], [2.02, 3.47, 42.71], [4.02, 2.32, 42.03], [2.02, 1.16, 40.06], [2.02, 3.47, 38.09], [4.02, 2.32, 37.41], [2.02, 3.47, 35.56], [4.02, 2.32, 34.89], [2.03, 1.17, 32.95], [10.02, 3.48, 30.87], [4.02, 2.31, 30.38], [0.01, 0.0, 56.77], [6.02, 5.79, 56.41], [4.02, 4.63, 54.32], [0.02, 0.0, 52.37], [6.03, 5.79, 51.7], [0.02, 0.0, 49.85], [6.03, 5.79, 49.17], [4.02, 4.63, 47.2], [0.02, 0.0, 45.23], [6.03, 5.79, 44.55], [0.02, 0.0, 42.71], [6.03, 5.79, 42.03], [4.02, 4.63, 40.06], [0.02, 0.0, 38.09], [6.03, 5.79, 37.41], [0.02, 0.0, 35.56], [6.03, 5.78, 34.88], [4.02, 4.62, 32.95], [0.01, 0.01, 31.2], [5.88, 5.87, 30.29], [4.02, 0.0, 56.77], [10.03, 5.79, 56.41], [8.03, 4.63, 54.32], [4.02, 0.0, 52.37], [10.03, 5.79, 51.7], [4.02, 0.0, 49.85], [10.03, 5.79, 49.17], [8.03, 4.63, 47.2], [4.02, 0.0, 45.23], [10.03, 5.79, 44.55], [4.02, 0.0, 42.71], [10.03, 5.79, 42.03], [8.03, 4.63, 40.06], [4.02, 0.0, 38.09], [10.03, 5.79, 37.41], [4.02, 0.0, 35.56], [10.03, 5.78, 34.88], [8.03, 4.63, 32.9], [8.03, 6.91, 30.87], [10.18, 5.87, 30.29]], "relaxed_positions_A": [[8.01, 4.64, 7.23], [4.01, 2.32, 7.99], [6.1, 5.73, 8.23], [8.01, 2.43, 8.22], [9.92, 5.73, 8.23], [8.01, 0.01, 8.73], [2.15, 3.39, 9.11], [4.01, 0.18, 9.11], [5.86, 3.38, 9.11], [6.01, 3.47, 11.54], [4.01, 0.01, 11.54], [2.01, 3.47, 11.54], [0.0, 0.0, 11.31], [2.0, 1.16, 12.29], [4.01, 4.63, 12.29], [6.01, 1.16, 12.29], [8.01, 4.63, 12.29], [8.01, 4.63, 14.74], [6.01, 1.16, 14.74], [4.01, 4.63, 14.74], [2.0, 1.16, 14.74], [4.01, 2.31, 15.56], [6.01, 5.78, 15.56], [8.01, 2.31, 15.56], [10.02, 5.78, 15.56], [10.02, 5.78, 18.01], [8.01, 2.31, 18.01], [6.01, 5.78, 18.01], [4.01, 2.31, 18.01], [6.01, 3.47, 18.83], [4.01, 0.0, 18.83], [2.0, 3.47, 18.83], [8.01, 0.0, 18.83], [0.0, 0.0, 21.28], [2.0, 3.47, 21.28], [4.01, 0.0, 21.28], [6.01, 3.47, 21.28], [8.01, 4.63, 22.1], [6.01, 1.16, 22.1], [4.01, 4.63, 22.1], [2.0, 1.16, 22.1], [1.99, 1.16, 24.55], [4.01, 4.64, 24.55], [6.03, 1.16, 24.55], [8.02, 4.64, 24.57], [10.03, 5.79, 25.39], [8.02, 2.32, 25.4], [6.01, 5.79, 25.38], [4.01, 2.31, 25.3], [4.01, 2.25, 27.76], [5.86, 5.8, 27.81], [8.02, 2.02, 27.81], [10.22, 5.82, 27.82], [9.91, 3.48, 28.36], [8.03, 6.75, 28.36], [6.14, 3.46, 28.36], [6.03, 3.47, 56.8], [8.03, 2.32, 56.44], [6.03, 1.16, 54.36], [6.03, 3.47, 52.4], [8.03, 2.32, 51.73], [6.03, 3.47, 49.88], [8.03, 2.32, 49.2], [6.03, 1.16, 47.23], [6.03, 3.47, 45.26], [8.03, 2.32, 44.58], [6.03, 3.47, 42.74], [8.03, 2.32, 42.06], [6.03, 1.16, 40.09], [6.03, 3.47, 38.12], [8.03, 2.32, 37.44], [6.03, 3.47, 35.59], [8.03, 2.32, 34.92], [6.01, 1.17, 32.96], [6.04, 3.48, 30.88], [8.03, 2.17, 30.34], [2.02, 3.47, 56.8], [4.02, 2.32, 56.44], [2.02, 1.16, 54.36], [2.02, 3.47, 52.4], [4.02, 2.32, 51.73], [2.02, 3.47, 49.88], [4.02, 2.32, 49.2], [2.02, 1.16, 47.23], [2.02, 3.47, 45.26], [4.02, 2.32, 44.58], [2.02, 3.47, 42.74], [4.02, 2.32, 42.06], [2.02, 1.16, 40.09], [2.02, 3.47, 38.12], [4.02, 2.32, 37.44], [2.02, 3.47, 35.59], [4.03, 2.32, 34.93], [2.03, 1.17, 32.97], [10.01, 3.49, 30.89], [4.02, 2.31, 30.4], [0.01, 0.0, 56.8], [6.02, 5.79, 56.44], [4.02, 4.63, 54.36], [0.02, 0.0, 52.4], [6.03, 5.79, 51.73], [0.02, 0.0, 49.88], [6.03, 5.79, 49.2], [4.02, 4.63, 47.23], [0.02, 0.0, 45.26], [6.03, 5.79, 44.58], [0.02, 0.0, 42.74], [6.03, 5.79, 42.06], [4.02, 4.63, 40.09], [0.02, 0.0, 38.12], [6.03, 5.79, 37.44], [0.02, 0.0, 35.59], [6.03, 5.79, 34.92], [4.02, 4.62, 32.96], [0.01, 0.01, 31.21], [5.88, 5.87, 30.32], [4.02, 0.0, 56.8], [10.03, 5.79, 56.44], [8.03, 4.63, 54.36], [4.02, 0.0, 52.4], [10.03, 5.79, 51.73], [4.02, 0.0, 49.88], [10.03, 5.79, 49.2], [8.03, 4.63, 47.23], [4.02, 0.0, 45.26], [10.03, 5.79, 44.58], [4.02, 0.0, 42.74], [10.03, 5.79, 42.06], [8.03, 4.63, 40.09], [4.02, 0.0, 38.12], [10.03, 5.79, 37.44], [4.02, 0.0, 35.59], [10.03, 5.79, 34.92], [8.03, 4.63, 32.91], [8.02, 6.92, 30.88], [10.18, 5.87, 30.32]], "largest_force_eV_per_A": 0.046}, "notes_on_the_results": {"warnings": ["AlAs's bare levels, and so the dipole, are those of its partly filled plane, and may be far from a real surface's. So may the line-up, where the crystals hardly bond."]}, "run_times": ["structure search with the learned potential PET-MAD and D3 (136 atoms): 229 s on 16 vCPUs (AMD EPYC).", "r²SCAN+rVV10 potentials and edges of a bulk crystal in our DFT code, 2 runs (2 to 5 atoms): 4 to 5 s each on 16 vCPUs (AMD EPYC).", "HSE06 band edges of a bulk crystal in our DFT code, 2 runs (2 to 5 atoms): 6 to 10 s each on 16 vCPUs (AMD EPYC, Intel Xeon).", "r²SCAN+rVV10 relaxation of a slab in our DFT code, 5 runs (56 to 136 atoms): 42 to 363 s each on 16 vCPUs (AMD EPYC, Intel Xeon).", "r²SCAN+rVV10 single point of a slab in our DFT code, 5 runs (56 to 136 atoms): 46 to 371 s each on 16 vCPUs (AMD EPYC, Intel Xeon)."]}